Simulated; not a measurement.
{"material": "F-43m HfPdSn(110) on F-43m TmNiSb(110)", "family": "junctions of semiconductors and insulators", "design": {"substrate": "TmNiSb", "film": "HfPdSn", "fit": 1}, "method": "One abrupt interface between two stoichiometric slabs in vacuum, at 0 K, with the film strained to the substrate. Indices are on the axes of each space group's standard setting. Each crystal was relaxed beforehand in r²SCAN+rVV10 in VASP. The learned potential PET-MAD ranked its faces and endings, and with D3 chose the arrangement, and but for magnetic metals and some other magnets set the film's thinning and inner displacements and each slab's far face, which DFT holds as they are. r²SCAN+rVV10 in our DFT code (PAW, 480 eV, dipole correction) relaxed up to 6 Å on each side of the interface, and the same atoms of each slab alone, for up to three pairs of endings. The values are those of the pair with the highest work of separation less the cost of its two cuts, which is the potential's less what the bare slabs gain in DFT. Band edges are those of the unstrained bulk crystals in HSE06, plus any spin–orbit shift from r²SCAN in VASP, lined up by the atoms' potentials in each slab's middle, and followed to the interface along any field there.", "check_against_measurements": {"summary": "The valence offsets were compared with published measurements on 103 pairs, whatever face was measured, and the conduction offsets on 40, many of them derived from measured gaps. They were 0.91 and 0.93 eV off (root mean square). Half of the valence offsets were within 0.38 eV, but 19 missed by over 1 eV, and the worst by 3.9 eV. Sorted afterwards, those with a face that is said to be made neutral by a partly filled plane, or with a warning of a field, did no better than predicting no change, and those with a gap of over 6 eV were about 1.2 eV off. The work and the dipole are unchecked. About a fifth of the library was added after this comparison: most of its magnets, ordered alloys and semimetals, every crystal of over 24 atoms, and those with Pr, Nd or a noble gas.", "properties": {"valence offset": {"bar": "missed, with a mean error in a change of 0.92 eV, against a bar of 0.35 and 1.76 for predicting no change", "least_change_taken_as_resolved": "0.95 eV"}, "conduction offset": {"bar": "missed, with a mean error in a change of 0.70 eV, against a bar of 0.35 and 1.42 for predicting no change", "least_change_taken_as_resolved": "0.95 eV"}}}, "known_limit": "Where our DFT code holds a lanthanide's 4f shell in the core, it uses pslibrary's PAW files with an added f projector. That projector was set by agreement with VASP, so a repeat in VASP isn't wholly independent. Our DFT code often warns that a k-mesh, which is shifted off Γ, lacks the crystal's symmetry. For 107 bulk crystals with that warning, the HSE06 gaps were within 0.1 eV of VASP's. Its effect on the slabs is untested.", "warnings": ["The 4f electrons of Tm are held in the core, as for a trivalent atom, by pslibrary's PAW files with an added f projector that was set by agreement with VASP.", "Nothing tests how far the two crystals would react in time, or whether this interface could be grown. Other faces, endings or oxygen contents can give very different values."], "caution": "Some of these results are doubtful; see the notes after them.", "substrate": {"formula": "TmNiSb", "space_group": "F-43m", "lattice_lengths_A": [6.233, 6.233, 6.233], "face": "(110)", "cells_in_the_ending": 1, "outer_planes_before_relaxing": "TmNiSb, TmNiSb at 2.2 Å", "on_the_relaxed_bare_face": "each element's outermost atom lies at a depth of 0.0 Å for Sb, 0.1 Å for Tm and 0.3 Å for Ni", "hse06_gap_eV": 0.38, "r2scan_rvv10_gap_without_spin_orbit_coupling_eV": 0.36, "spin_orbit_coupling_included": true, "bare_ionisation_energy_eV": 3.92, "bare_electron_affinity_eV": 3.54}, "film": {"formula": "HfPdSn", "space_group": "F-43m", "lattice_lengths_A": [6.301, 6.301, 6.301], "face": "(110)", "cells_in_the_ending": 1, "outer_planes_before_relaxing": "HfPdSn, HfPdSn at 2.2 Å", "on_the_relaxed_bare_face": "each element's outermost atom lies at a depth of 0.0 Å for Sn, 0.3 Å for Pd and 0.3 Å for Hf", "note": "The lattice lengths are the unstrained crystal's, and the bare levels the strained film's.", "hse06_gap_eV": 0.58, "r2scan_rvv10_gap_without_spin_orbit_coupling_eV": 0.48, "spin_orbit_coupling_included": true, "bare_ionisation_energy_eV": 4.66, "bare_electron_affinity_eV": 4.08}, "fit": "1 cell of HfPdSn(110) on 1 of TmNiSb(110), with [1-10] along [1-10], in 27.5 Å² and 60 atoms; the film is strained by −1.1% and −1.1% in the plane and +0.9% along its normal", "values": {"valence_offset_eV": 0.03, "conduction_offset_eV": 0.23, "work_of_separation_J_per_m2": 3.78, "shortest_distance_across_A": 2.56, "interface_dipole_eV": 0.77, "alignment": "between types I and II, as the two valence edges are nearly level"}, "standard_errors": {}, "definitions": {"valence_offset_eV": "The film's valence edge less the substrate's.", "conduction_offset_eV": "The film's conduction edge less the substrate's.", "work_of_separation_J_per_m2": "The energy to part the interface into two relaxed slabs, with the film still strained.", "shortest_distance_across_A": "The shortest distance between an atom of the substrate and one of the film.", "interface_dipole_eV": "How far joining raises the film's levels against the substrate's, from where a common vacuum level puts them."}, "search": ["the learned potential PET-MAD, with D3's dispersion, relaxed 32 placings, and has a work of separation of 3.63 J/m² for this one", "TmNiSb ends, before relaxing and in one cell of its face, in TmNiSb, TmNiSb at 2.2 Å", "HfPdSn ends, before relaxing and in one cell of its face, in HfPdSn, HfPdSn at 2.2 Å", "the potential has no spin, and was given Y in place of Tm"], "other_endings": [], "bonding": "shortest distance across 2.56 Å (Hf–Ni, the film's atom first); contacts within 1.17 times their covalent radii and 0.7 Å of both atoms' shortest: Hf–Ni 3.6 per nm² at 2.56 Å, Sn–Ni 3.6 per nm² at 2.70 Å, Pd–Sb 3.6 per nm² at 2.73 Å, Pd–Tm 3.6 per nm² at 2.83 Å, Sn–Tm 7.3 per nm² at 3.13 Å, Hf–Sb 7.3 per nm² at 3.14 Å", "structure": {"cell_A": [[4.408, 0.0, 0.0], [0.0, 6.233, 0.0], [0.0, 0.0, 56.0]], "symbols": "Tm Ni Sb Tm Ni Sb Tm Ni Sb Tm Ni Sb Tm Ni Sb Tm Ni Sb Tm Ni Sb Tm Ni Sb Tm Ni Sb Tm Ni Sb Hf Pd Sn Hf Pd Sn Hf Pd Sn Hf Pd Sn Hf Pd Sn Hf Pd Sn Hf Pd Sn Hf Pd Sn Hf Pd Sn Hf Pd Sn", "substrate_atoms": 30, "positions_from_the_learned_potential_A": [[2.2, 3.17, 6.67], [4.4, 1.49, 6.87], [2.2, 0.06, 6.61], [0.0, 0.0, 8.95], [2.2, 4.65, 8.94], [4.41, 3.13, 8.92], [2.2, 3.12, 11.19], [0.0, 1.56, 11.19], [2.2, 0.0, 11.19], [4.41, 0.0, 13.39], [2.2, 4.67, 13.39], [0.0, 3.12, 13.39], [2.2, 3.12, 15.6], [0.0, 1.56, 15.6], [2.2, 0.0, 15.6], [0.0, 0.0, 17.8], [2.2, 4.67, 17.8], [4.41, 3.12, 17.8], [2.2, 3.12, 20.0], [4.41, 1.56, 20.0], [2.2, 0.0, 20.0], [0.0, 0.01, 22.24], [2.21, 4.67, 22.24], [0.0, 3.12, 22.24], [2.21, 3.11, 24.47], [0.0, 1.55, 24.49], [2.21, 6.22, 24.48], [0.01, 6.23, 26.7], [2.21, 4.62, 26.82], [0.0, 3.13, 26.71], [0.01, 0.08, 49.07], [2.21, 4.75, 49.1], [0.0, 3.1, 49.39], [2.22, 3.22, 46.98], [0.01, 1.66, 46.9], [2.21, 0.1, 46.92], [0.01, 0.1, 44.68], [2.22, 4.77, 44.68], [0.01, 3.2, 44.68], [2.21, 3.22, 42.43], [0.01, 1.65, 42.43], [2.22, 0.08, 42.43], [0.01, 0.1, 40.18], [2.22, 4.77, 40.18], [0.01, 3.2, 40.18], [2.21, 3.22, 37.94], [0.01, 1.65, 37.94], [2.22, 0.08, 37.94], [0.01, 0.1, 35.69], [2.22, 4.77, 35.69], [0.01, 3.2, 35.69], [2.22, 3.21, 33.45], [0.01, 1.65, 33.45], [2.21, 0.08, 33.45], [0.01, 0.1, 31.2], [2.21, 4.76, 31.22], [0.01, 3.21, 31.22], [2.21, 3.23, 28.93], [0.01, 1.68, 29.02], [2.21, 0.05, 28.96]], "relaxed_positions_A": [[2.2, 3.17, 6.67], [4.4, 1.49, 6.87], [2.2, 0.06, 6.61], [0.0, 0.0, 8.95], [2.2, 4.65, 8.94], [4.41, 3.13, 8.92], [2.2, 3.12, 11.19], [0.0, 1.56, 11.19], [2.2, 0.0, 11.19], [4.41, 0.0, 13.39], [2.2, 4.67, 13.39], [0.0, 3.12, 13.39], [2.2, 3.12, 15.6], [0.0, 1.56, 15.6], [2.2, 0.0, 15.6], [0.0, 0.0, 17.8], [2.2, 4.67, 17.8], [4.41, 3.12, 17.8], [2.2, 3.12, 20.0], [4.41, 1.56, 20.0], [2.2, 0.0, 20.0], [0.0, -0.0, 22.21], [2.2, 4.68, 22.22], [0.0, 3.12, 22.21], [2.21, 3.11, 24.41], [0.0, 1.56, 24.42], [2.21, 6.23, 24.43], [0.0, 6.23, 26.62], [2.21, 4.63, 26.7], [0.0, 3.15, 26.6], [0.0, 0.08, 49.0], [2.2, 4.75, 49.02], [-0.0, 3.09, 49.31], [2.21, 3.22, 46.9], [0.01, 1.66, 46.82], [2.21, 0.09, 46.85], [0.0, 0.1, 44.6], [2.21, 4.77, 44.6], [0.01, 3.2, 44.6], [2.21, 3.22, 42.36], [0.01, 1.65, 42.36], [2.21, 0.08, 42.36], [0.0, 0.1, 40.11], [2.21, 4.77, 40.11], [0.01, 3.2, 40.11], [2.21, 3.22, 37.86], [0.01, 1.65, 37.86], [2.21, 0.08, 37.86], [0.0, 0.1, 35.61], [2.21, 4.77, 35.61], [0.01, 3.2, 35.61], [2.21, 3.21, 33.36], [0.01, 1.65, 33.36], [2.21, 0.08, 33.36], [0.01, 0.1, 31.1], [2.21, 4.77, 31.11], [0.01, 3.21, 31.13], [2.21, 3.23, 28.84], [0.0, 1.67, 28.9], [2.21, 0.05, 28.85]], "largest_force_eV_per_A": 0.013}, "notes_on_the_results": {"warnings": ["Alone, the slab of HfPdSn has states deep in its gap, as a face that isn't fully reconstructed does. Its bare levels, the dipole and the work may therefore be far from a real surface's, and so may the line-up where the crystals hardly bond."]}, "run_times": ["structure search with the learned potential PET-MAD and D3 (60 atoms): 136 s on 16 vCPUs (AMD EPYC).", "r²SCAN+rVV10 potentials and edges of a bulk crystal in our DFT code, 2 runs (3 atoms): 7 to 12 s each on 16 vCPUs (AMD EPYC, Intel Xeon).", "HSE06 band edges of a bulk crystal in our DFT code (3 atoms): 15 s on 16 vCPUs (AMD EPYC).", "HSE06 band edges of a bulk crystal in our DFT code (3 atoms): 8 s on 16 vCPUs (AMD EPYC).", "r²SCAN+rVV10 relaxation of a slab in our DFT code, 3 runs (30 to 60 atoms): 87 to 492 s each on 16 vCPUs (AMD EPYC, Intel Xeon).", "r²SCAN+rVV10 single point of a slab in our DFT code, 3 runs (30 to 60 atoms): 44 to 329 s each on 16 vCPUs (Intel Xeon)."]}